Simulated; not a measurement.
{"material": "Fm-3m ErAs(100) on R-3m RbHoS₂(0001)", "family": "metals on semiconductors and insulators", "design": {"substrate": "RbHoS2", "film": "ErAs", "fit": 1}, "method": "One abrupt interface between two stoichiometric slabs in vacuum, at 0 K, with the film strained to the substrate. Indices are on the axes of each space group's standard setting. Each crystal was relaxed beforehand in r²SCAN+rVV10 in VASP. The learned potential PET-MAD ranked its faces and endings, and with D3 chose the arrangement, and but for magnetic metals and some other magnets set the film's thinning and inner displacements and each slab's far face, which DFT holds as they are. r²SCAN+rVV10 in our DFT code (PAW, 480 eV, dipole correction) relaxed up to 6 Å on each side of the interface, and the same atoms of each slab alone, for up to three pairs of endings. The values are those of the pair with the highest work of separation less the cost of its two cuts, which is the potential's less what the bare slabs gain in DFT. Band edges are those of the unstrained bulk crystals in HSE06, plus any spin–orbit shift from r²SCAN in VASP, lined up by the atoms' potentials in each slab's middle, and followed to the interface along any field there.", "check_against_measurements": {"summary": "The barriers were compared with published measurements on 249 pairs, whatever face was measured and with a pair's two barriers related by its measured gap, and were 0.45 eV off for electrons and 0.53 for holes (root mean square), with the largest misses on wide gaps. Their differences between two substrates under one metal beat predicting none, though for electrons only narrowly without the gaps of over 5 eV, but those between two metals on one substrate didn't: they were 0.44 eV off against 0.38, though 70% of those measured at 0.2 eV or more had the right sign. The works were compared with those of 62 pairs, mostly from liquid drops on ceramics or glass and then raised by 28% (the median by which the solid metals' calculated surface energies exceed their liquids' measured surface tensions), and were 0.76 J/m² too high on average, most of all on nitrides, SiC and diamond, and their differences were worse than predicting none (1.04 against 0.54 J/m²). The dipole is unchecked. Where two metals' barriers were calculated to differ by 0.65 eV or more, the measured difference was typically a third of that, so a ranking of metals is the calculation's, and may not hold in real contacts. The 25 electron barriers that were calculated at 0.6 eV or less, with 1.5 eV or more for holes, were 0.5 eV too low on average. About a fifth of the library was added after this comparison: most of its magnets, ordered alloys and semimetals, every crystal of over 24 atoms, and those with Pr, Nd or a noble gas. Eleven electron barriers with those metals, seven of them Cr's, were then 0.77 eV off, or 0.43 without Cr on BN, which was 2.2 eV too low. Three more were stopped unfinished.", "properties": {"electron barrier": {"bar": "missed, with an error in a change of substrate of 0.63 eV, against a bar of 0.40 and 1.31 for predicting no change", "least_change_taken_as_resolved": "0.65 eV"}, "hole barrier": {"bar": "missed, with an error in a change of substrate of 0.80 eV, against a bar of 0.40 and 1.71 for predicting no change", "least_change_taken_as_resolved": "0.8 eV"}}, "failed": {"a barrier's change between two metals on one substrate": "an error of 0.44 eV, against a bar of 0.40 and 0.38 for predicting no change", "work of separation": "an error in a change of 1.04 J/m², against a bar of 0.45 and 0.54 for predicting no change"}}, "known_limit": "Against measurements of liquid metals on crystals with a gap, this method's works of separation did worse than predicting no change. They are those of ideal, clean faces, and can be many times the measured ones, above all on diamond, SiC and nitrides. Where our DFT code holds a lanthanide's 4f shell in the core, it uses pslibrary's PAW files with an added f projector. That projector was set by agreement with VASP, so a repeat in VASP isn't wholly independent.", "warnings": ["The 4f electrons of Ho and Er are held in the core, as for a trivalent atom, by pslibrary's PAW files with an added f projector that was set by agreement with VASP.", "Nothing tests how far the two crystals would react in time, or whether this interface could be grown. Other faces, endings or oxygen contents can give very different values."], "caution": "Some of these results are doubtful; see the notes after them.", "substrate": {"formula": "RbHoS2", "space_group": "R-3m", "lattice_lengths_A": [4.022, 4.022, 22.815], "face": "(0001)", "cells_in_the_ending": 2, "outer_planes_before_relaxing": "Rb, S₂ at 2.3 Å", "on_the_relaxed_bare_face": "each element's outermost atom lies at a depth of 0.0 Å for Rb, 2.0 Å for S and 3.5 Å for Ho", "hse06_gap_eV": 3.16, "r2scan_rvv10_gap_without_spin_orbit_coupling_eV": 2.62, "spin_orbit_coupling_included": true, "bare_ionisation_energy_eV": 2.09, "bare_electron_affinity_eV": -1.06}, "film": {"formula": "ErAs", "space_group": "Fm-3m", "lattice_lengths_A": [5.739, 5.739, 5.739], "face": "(100)", "cells_in_the_ending": 1, "outer_planes_before_relaxing": "ErAs, ErAs at 2.9 Å", "on_the_relaxed_bare_face": "each element's outermost atom lies at a depth of 0.0 Å for As and 0.2 Å for Er", "note": "The lattice lengths are the unstrained crystal's, and the bare levels the strained film's.", "bare_work_function_eV": 4.07}, "fit": "5 cells of ErAs(100) on 6 of RbHoS₂(0001), with [011] along [11-20], in 84.1 Å² and 122 atoms; the film is strained by +3.0% and −0.9% in the plane and +0.0% along its normal", "values": {"electron_barrier_eV": 2.86, "hole_barrier_eV": 0.3, "work_of_separation_J_per_m2": 0.25, "shortest_distance_across_A": 3.69, "interface_dipole_eV": 2.27}, "standard_errors": {"electron_barrier_eV": 0.2, "hole_barrier_eV": 0.2, "interface_dipole_eV": 0.2}, "definitions": {"electron_barrier_eV": "The substrate's conduction edge less the Fermi level.", "hole_barrier_eV": "The Fermi level less the substrate's valence edge.", "work_of_separation_J_per_m2": "The energy to part the interface into two relaxed slabs, with the film still strained.", "shortest_distance_across_A": "The shortest distance between an atom of the substrate and one of the film.", "interface_dipole_eV": "How far joining raises the film's levels against the substrate's, from where a common vacuum level puts them.", "standard_errors": "Rough allowances for tied endings, a field in a slab, charge in r²SCAN's bands or a semimetal's gap on the k-mesh. They aren't statistical, and leave out the method's own error."}, "search": ["the learned potential PET-MAD, with D3's dispersion, relaxed 32 placings, and has a work of separation of 0.30 J/m² for this one", "RbHoS₂(0001) is made neutral by a partly filled outer plane, and ends, before relaxing and in 2 cells of its face, in Rb, S₂ at 2.3 Å", "ErAs ends, before relaxing and in one cell of its face, in ErAs, ErAs at 2.9 Å", "the potential has no spin, and was given Y in place of Ho and Y in place of Er"], "other_endings": [], "bonding": "shortest distance across 3.69 Å (As–Rb, the film's atom first); contacts within 1.17 times their covalent radii and 0.7 Å of both atoms' shortest: As–Rb 2.4 per nm² at 3.69–3.70 Å, Er–Rb 2.4 per nm² at 4.35 Å", "structure": {"cell_A": [[-2.011, 3.484, 0.0], [-18.101, -10.451, 0.0], [0.0, 0.0, 51.2]], "symbols": "Rb S S Ho Ho S S Rb Rb S S Ho Ho S S Rb Rb S S Ho Ho S S Rb Rb S S Ho Ho S S Rb Rb S S Ho Ho S S Rb Rb S S Ho Ho S S Rb Rb S S Ho Ho S S Rb Rb S S Ho Ho S S Rb Rb S S Ho Ho S S Rb Er As Er As Er As Er As Er As Er As Er As Er As Er As Er As Er As Er As Er As Er As Er As Er As Er As Er As Er As Er As Er As Er As Er As Er As Er As", "substrate_atoms": 72, "positions_from_the_learned_potential_A": [[-4.05, -0.01, 6.74], [-6.03, -1.16, 8.82], [-2.02, -1.16, 8.79], [-2.0, 1.17, 10.26], [-4.04, -2.33, 10.3], [-4.01, 0.01, 11.78], [-0.02, -0.01, 11.78], [-4.02, 2.32, 14.09], [-6.03, -1.16, 14.09], [-6.03, 1.16, 16.43], [-2.01, 1.16, 16.43], [-2.01, 3.48, 17.89], [-4.02, -0.0, 17.89], [-4.02, 2.32, 19.36], [-6.03, -1.16, 19.36], [-2.01, 1.16, 21.69], [-6.03, 1.16, 21.69], [-4.04, -0.01, 23.95], [-18.08, -10.44, 23.96], [-6.05, -1.18, 25.51], [-4.0, 2.33, 25.46], [-2.02, 1.16, 26.91], [-4.01, -2.31, 26.94], [-3.98, 0.03, 29.06], [-10.08, -3.5, 6.74], [-12.07, -4.64, 8.82], [-8.05, -4.65, 8.79], [-8.03, -2.32, 10.26], [-10.08, -5.82, 10.3], [-10.05, -3.47, 11.78], [-6.05, -3.49, 11.78], [-10.06, -1.16, 14.09], [-12.07, -4.64, 14.09], [-12.07, -2.32, 16.43], [-8.04, -2.32, 16.43], [-8.04, -0.0, 17.89], [-10.06, -3.48, 17.89], [-10.06, -1.16, 19.36], [-12.07, -4.64, 19.36], [-8.04, -2.32, 21.69], [-12.07, -2.32, 21.69], [-10.07, -3.49, 23.95], [-6.02, -3.47, 23.95], [-12.09, -4.66, 25.5], [-10.04, -1.15, 25.46], [-8.06, -2.33, 26.92], [-10.05, -5.8, 26.93], [-10.08, -3.49, 29.05], [-16.11, -6.98, 6.74], [-18.1, -8.13, 8.82], [-14.09, -8.13, 8.79], [-14.07, -5.8, 10.26], [-16.11, -9.3, 10.3], [-16.08, -6.96, 11.78], [-12.08, -6.97, 11.78], [-16.09, -4.64, 14.09], [-18.1, -8.13, 14.09], [-18.1, -5.81, 16.43], [-14.08, -5.81, 16.43], [-14.08, -3.48, 17.89], [-16.09, -6.97, 17.89], [-16.09, -4.64, 19.36], [-18.1, -8.13, 19.36], [-14.08, -5.81, 21.69], [-18.1, -5.81, 21.69], [-16.1, -6.97, 23.96], [-12.06, -6.96, 23.95], [-18.11, -8.14, 25.52], [-14.07, -8.12, 25.47], [-14.08, -5.81, 26.92], [-16.07, -9.28, 26.96], [-16.05, -6.95, 29.12], [-17.04, -5.19, 44.32], [-14.22, -5.89, 44.46], [-14.22, -5.89, 41.52], [-17.04, -5.2, 41.49], [-17.04, -5.2, 38.61], [-14.22, -5.9, 38.61], [-14.22, -5.89, 35.7], [-17.04, -5.2, 35.74], [-17.04, -5.2, 32.97], [-14.24, -5.9, 32.7], [-13.42, -3.1, 44.32], [-10.6, -3.8, 44.46], [-10.6, -3.8, 41.52], [-13.42, -3.11, 41.49], [-13.42, -3.11, 38.61], [-10.6, -3.81, 38.61], [-10.6, -3.81, 35.7], [-13.42, -3.11, 35.71], [-13.43, -3.11, 32.9], [-10.6, -3.8, 32.69], [-9.8, -1.01, 44.32], [-6.98, -1.71, 44.46], [-6.98, -1.71, 41.52], [-9.8, -1.02, 41.49], [-9.8, -1.02, 38.61], [-6.98, -1.72, 38.61], [-6.98, -1.71, 35.71], [-9.8, -1.02, 35.73], [-9.79, -1.01, 32.95], [-6.98, -1.71, 32.73], [-6.18, 1.08, 44.32], [-3.36, 0.38, 44.46], [-3.36, 0.38, 41.52], [-6.18, 1.07, 41.49], [-6.18, 1.07, 38.61], [-3.36, 0.38, 38.61], [-3.36, 0.38, 35.7], [-6.18, 1.07, 35.73], [-6.19, 1.07, 32.95], [-3.37, 0.38, 32.7], [-2.56, 3.17, 44.32], [-17.84, -7.98, 44.46], [-17.84, -7.98, 41.52], [-2.56, 3.16, 41.49], [-2.55, 3.16, 38.61], [-17.84, -7.99, 38.61], [-17.85, -7.99, 35.7], [-2.56, 3.16, 35.71], [-2.55, 3.17, 32.91], [-17.83, -7.97, 32.7]], "relaxed_positions_A": [[-4.05, -0.01, 6.74], [-6.03, -1.16, 8.82], [-2.02, -1.16, 8.79], [-2.0, 1.17, 10.26], [-4.04, -2.33, 10.3], [-4.01, 0.01, 11.78], [-0.02, -0.01, 11.78], [-4.02, 2.32, 14.09], [-6.03, -1.16, 14.09], [-6.03, 1.16, 16.43], [-2.01, 1.16, 16.43], [-2.01, 3.48, 17.89], [-4.02, 0.0, 17.89], [-4.02, 2.32, 19.36], [-6.03, -1.16, 19.36], [-2.01, 1.16, 21.69], [-6.03, 1.16, 21.69], [-4.03, -0.01, 24.03], [-18.08, -10.44, 24.03], [-6.05, -1.17, 25.53], [-4.01, 2.33, 25.49], [-2.02, 1.16, 26.94], [-4.02, -2.32, 26.96], [-4.0, 0.01, 29.07], [-10.08, -3.5, 6.74], [-12.07, -4.64, 8.82], [-8.05, -4.65, 8.79], [-8.03, -2.32, 10.26], [-10.08, -5.82, 10.3], [-10.05, -3.47, 11.78], [-6.05, -3.49, 11.78], [-10.06, -1.16, 14.09], [-12.07, -4.64, 14.09], [-12.07, -2.32, 16.43], [-8.04, -2.32, 16.43], [-8.04, 0.0, 17.89], [-10.06, -3.48, 17.89], [-10.06, -1.16, 19.36], [-12.07, -4.64, 19.36], [-8.04, -2.32, 21.69], [-12.07, -2.32, 21.69], [-10.07, -3.49, 24.02], [-6.02, -3.48, 24.03], [-12.09, -4.66, 25.52], [-10.04, -1.15, 25.49], [-8.06, -2.33, 26.94], [-10.06, -5.81, 26.95], [-10.07, -3.49, 29.06], [-16.11, -6.98, 6.74], [-18.1, -8.13, 8.82], [-14.09, -8.13, 8.79], [-14.07, -5.8, 10.26], [-16.11, -9.3, 10.3], [-16.08, -6.96, 11.78], [-12.08, -6.97, 11.78], [-16.09, -4.64, 14.09], [-18.1, -8.13, 14.09], [-18.1, -5.81, 16.43], [-14.08, -5.81, 16.43], [-14.08, -3.48, 17.89], [-16.09, -6.97, 17.89], [-16.09, -4.64, 19.36], [-18.1, -8.13, 19.36], [-14.08, -5.81, 21.69], [-18.1, -5.81, 21.69], [-16.1, -6.97, 24.03], [-12.06, -6.96, 24.02], [-18.12, -8.14, 25.54], [-14.06, -8.12, 25.5], [-14.09, -5.81, 26.94], [-16.08, -9.28, 26.98], [-16.07, -6.96, 29.1], [-17.04, -5.19, 44.21], [-14.22, -5.89, 44.36], [-14.22, -5.89, 41.42], [-17.04, -5.2, 41.39], [-17.04, -5.2, 38.5], [-14.22, -5.89, 38.5], [-14.22, -5.89, 35.65], [-17.04, -5.2, 35.68], [-17.04, -5.2, 32.96], [-14.24, -5.9, 32.71], [-13.42, -3.1, 44.21], [-10.6, -3.8, 44.36], [-10.6, -3.8, 41.42], [-13.42, -3.11, 41.39], [-13.42, -3.11, 38.5], [-10.6, -3.8, 38.5], [-10.61, -3.81, 35.64], [-13.42, -3.11, 35.65], [-13.43, -3.11, 32.88], [-10.6, -3.8, 32.7], [-9.8, -1.01, 44.21], [-6.98, -1.71, 44.36], [-6.98, -1.71, 41.42], [-9.8, -1.02, 41.39], [-9.8, -1.02, 38.5], [-6.98, -1.71, 38.5], [-6.98, -1.71, 35.66], [-9.8, -1.02, 35.67], [-9.78, -1.01, 32.93], [-6.98, -1.71, 32.73], [-6.18, 1.08, 44.21], [-3.36, 0.38, 44.36], [-3.36, 0.38, 41.42], [-6.18, 1.07, 41.39], [-6.18, 1.07, 38.5], [-3.36, 0.38, 38.5], [-3.36, 0.38, 35.64], [-6.18, 1.08, 35.67], [-6.2, 1.06, 32.93], [-3.37, 0.37, 32.7], [-2.56, 3.17, 44.21], [-17.84, -7.98, 44.36], [-17.84, -7.98, 41.42], [-2.56, 3.16, 41.39], [-2.56, 3.16, 38.5], [-17.84, -7.98, 38.5], [-17.85, -7.99, 35.65], [-2.56, 3.16, 35.64], [-2.55, 3.17, 32.88], [-17.83, -7.98, 32.71]], "largest_force_eV_per_A": 0.014}, "notes_on_the_results": {"warnings": ["Alone, the slab of RbHoS₂ has states deep in its gap, as a face that isn't fully reconstructed does. Its bare levels, the dipole and the work may therefore be far from a real surface's, and so may the line-up where the crystals hardly bond.", "The Fermi level has reached r²SCAN's own valence band, whose carriers hold it back, so the barriers are less sure. The edges are read just behind the relaxed atoms.", "ErAs has few states at its Fermi level, which its faces, strain or doping can therefore move, and it's calculated without spin–orbit coupling."]}, "run_times": ["structure search with the learned potential PET-MAD and D3 (122 atoms): 97 s on 16 vCPUs (Intel Xeon).", "r²SCAN+rVV10 potentials and edges of a bulk crystal in our DFT code (4 atoms): 5 s on 16 vCPUs (AMD EPYC).", "HSE06 band edges of a bulk crystal in our DFT code (4 atoms): 28 s on 16 vCPUs (Intel Xeon).", "r²SCAN+rVV10 relaxation of a slab in our DFT code, 3 runs (50 to 122 atoms): 97 to 2,297 s each on 16 vCPUs (Intel Xeon).", "r²SCAN+rVV10 single point of a slab in our DFT code, 2 runs (72 to 122 atoms): 152 to 1,132 s each on 60 vCPUs (AMD EPYC, Intel Xeon).", "r²SCAN+rVV10 single point of a slab in our DFT code (50 atoms): 391 s on 16 vCPUs (Intel Xeon)."]}